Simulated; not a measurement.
{"formula": "LaSbF8", "space_group": "P2_1/m", "property": "effective masses", "method": {"name": "r²SCAN without spin–orbit coupling or phonons, as the bare bands' conductivity masses, averaged over each edge's carriers at 300 K", "program": "The DFT code and BoltzTraP2 26.3.1", "known_error": "We have no test on bands as narrow as its holes', whose masses depend strongly on the functional, and whose real carriers often hop as small polarons, while in our tests the electrons' masses of 12 semiconductors were 8% off HSE06's."}, "notes": ["A carrier's mass is the harmonic mean over directions.", "The distance to the next band is the least at one k-point, among the states within 0.1 eV of the edge.", "Values are capped at 50 mₑ. A heavier mass is only rough, and the interpolation's noise can make it far too light.", "The remaining notes are on the crystal's structure and ground state.", "The gap of a halide in r²SCAN is typically 25 to 35% too narrow, by our tests."], "structure": {"cell": {"a": 6.434, "b": 6.782, "c": 7.307, "beta": 105.86}, "sites": [["La", "2e", 0.0855, 0.25, 0.415], ["Sb", "2e", 0.6945, 0.25, 0.8082], ["F", "2e", 0.4591, 0.25, 0.9086], ["F", "2e", 0.5089, 0.25, 0.5567], ["F", "2e", 0.8826, 0.25, 0.0611], ["F", "2e", 0.9497, 0.25, 0.7239], ["F", "4f", 0.1967, 0.5255, 0.6045], ["F", "4f", 0.2839, 0.0296, 0.2035]], "relaxed_in": "r²SCAN", "starting_structure": "a guess, made by putting other elements into another crystal's structure, and relaxing or resizing it with learned potentials"}, "values": {"electron_mass_mₑ": 1.1, "electron_masses_by_direction_mₑ": {"at 11° from [10−1]": 0.95, "along b": 0.96, "at 18° from [101]": 1.4}, "electron_density_of_states_mass_mₑ": 1.0, "effective_density_of_conduction_states_at_300_K_per_cm3": 2.6e+19, "conduction_bottom_at": "Γ", "distance_to_the_next_conduction_band_eV": 0.58, "hole_mass_mₑ": 23, "hole_masses_by_direction_mₑ": {"at 2° from a": 14, "along b": 17, "at 2° from the normal to the ab plane": "over 50"}, "hole_density_of_states_mass_mₑ": 21, "effective_density_of_valence_states_at_300_K_per_cm3": 2.5e+21, "valence_top_at": "Γ", "distance_to_the_next_valence_band_eV": 0.0}, "ground_state": {"method": "r²SCAN", "program": "dft", "energy_above_hull_meV_per_atom": 0, "magnetic_order": "none"}, "notes_on_the_results": {"notes": ["Holes, whose edge lies at Γ: 14.5 mₑ at 2° from a, 17.3 along b and 370 at 2° from the normal to the ab plane, with a harmonic mean of 23.2. Their density-of-states mass, with all bands and valleys, is 21.5 mₑ. At the edge's own wavevector, the next band lies 0.10 eV lower. Among the states within 0.1 eV of the edge, that vertical distance falls to zero."]}, "run_times": {"this_property": ["r²SCAN single point with band energies, 5 runs (20 atoms, 36 k-points): from 10 s (bands at 62 k-points) to 21 s (bands at 320 k-points) on 16 vCPUs (AMD EPYC), summing to 81 s.", "BoltzTraP2, band interpolation and Boltzmann transport (20 atoms, 8 bands, 390 irreducible k-points): 6 s on 4 vCPUs (AMD EPYC).", "Together these used 22 vCPU-minutes."]}}